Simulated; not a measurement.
{"material": "Pm-3m MgAu(110) on F-43m CdTe(110)", "family": "metals on semiconductors and insulators", "design": {"substrate": "CdTe", "film": "MgAu", "fit": 1}, "method": "One abrupt interface between two stoichiometric slabs in vacuum, at 0 K, with the film strained to the substrate. Indices are on the axes of each space group's standard setting. Each crystal was relaxed beforehand in r²SCAN+rVV10 in VASP. The learned potential PET-MAD ranked its faces and endings, and with D3 chose the arrangement, and but for magnetic metals and some other magnets set the film's thinning and inner displacements and each slab's far face, which DFT holds as they are. r²SCAN+rVV10 in our DFT code (PAW, 480 eV, dipole correction) relaxed up to 6 Å on each side of the interface, and the same atoms of each slab alone, for up to three pairs of endings. The values are those of the pair with the highest work of separation less the cost of its two cuts, which is the potential's less what the bare slabs gain in DFT. Band edges are those of the unstrained bulk crystals in HSE06, plus any spin–orbit shift from r²SCAN in VASP, lined up by the atoms' potentials in each slab's middle, and followed to the interface along any field there.", "check_against_measurements": {"summary": "The barriers were compared with published measurements on 249 pairs, whatever face was measured and with a pair's two barriers related by its measured gap, and were 0.45 eV off for electrons and 0.53 for holes (root mean square), with the largest misses on wide gaps. Their differences between two substrates under one metal beat predicting none, though for electrons only narrowly without the gaps of over 5 eV, but those between two metals on one substrate didn't: they were 0.44 eV off against 0.38, though 70% of those measured at 0.2 eV or more had the right sign. The works were compared with those of 62 pairs, mostly from liquid drops on ceramics or glass and then raised by 28% (the median by which the solid metals' calculated surface energies exceed their liquids' measured surface tensions), and were 0.76 J/m² too high on average, most of all on nitrides, SiC and diamond, and their differences were worse than predicting none (1.04 against 0.54 J/m²). The dipole is unchecked. Where two metals' barriers were calculated to differ by 0.65 eV or more, the measured difference was typically a third of that, so a ranking of metals is the calculation's, and may not hold in real contacts. The 25 electron barriers that were calculated at 0.6 eV or less, with 1.5 eV or more for holes, were 0.5 eV too low on average. About a fifth of the library was added after this comparison: most of its magnets, ordered alloys and semimetals, every crystal of over 24 atoms, and those with Pr, Nd or a noble gas. Eleven electron barriers with those metals, seven of them Cr's, were then 0.77 eV off, or 0.43 without Cr on BN, which was 2.2 eV too low. Three more were stopped unfinished.", "properties": {"electron barrier": {"bar": "missed, with an error in a change of substrate of 0.63 eV, against a bar of 0.40 and 1.31 for predicting no change", "least_change_taken_as_resolved": "0.65 eV"}, "hole barrier": {"bar": "missed, with an error in a change of substrate of 0.80 eV, against a bar of 0.40 and 1.71 for predicting no change", "least_change_taken_as_resolved": "0.8 eV"}}, "failed": {"a barrier's change between two metals on one substrate": "an error of 0.44 eV, against a bar of 0.40 and 0.38 for predicting no change", "work of separation": "an error in a change of 1.04 J/m², against a bar of 0.45 and 0.54 for predicting no change"}}, "known_limit": "Against measurements of liquid metals on crystals with a gap, this method's works of separation did worse than predicting no change. They are those of ideal, clean faces, and can be many times the measured ones, above all on diamond, SiC and nitrides. Our DFT code often warns that a k-mesh, which is shifted off Γ, lacks the crystal's symmetry. For 107 bulk crystals with that warning, the HSE06 gaps were within 0.1 eV of VASP's. Its effect on the slabs is untested.", "warnings": ["Nothing tests how far the two crystals would react in time, or whether this interface could be grown. Other faces, endings or oxygen contents can give very different values."], "substrate": {"formula": "CdTe", "space_group": "F-43m", "lattice_lengths_A": [6.527, 6.527, 6.527], "face": "(110)", "cells_in_the_ending": 1, "outer_planes_before_relaxing": "CdTe, CdTe at 2.3 Å", "on_the_relaxed_bare_face": "each element's outermost atom lies at a depth of 0.0 Å for Te and 0.8 Å for Cd", "hse06_gap_eV": 1.29, "r2scan_rvv10_gap_without_spin_orbit_coupling_eV": 1.17, "spin_orbit_coupling_included": true, "bare_ionisation_energy_eV": 5.45, "bare_electron_affinity_eV": 4.16}, "film": {"formula": "MgAu", "space_group": "Pm-3m", "lattice_lengths_A": [3.253, 3.253, 3.253], "face": "(110)", "cells_in_the_ending": 1, "outer_planes_before_relaxing": "MgAu, MgAu at 2.3 Å", "on_the_relaxed_bare_face": "each element's outermost atom lies at a depth of 0.0 Å for Mg and 0.2 Å for Au", "note": "The lattice lengths are the unstrained crystal's, and the bare levels the strained film's.", "bare_work_function_eV": 4.18}, "fit": "2 cells of MgAu(110) on 1 of CdTe(110), with [1-10] along [1-10], in 30.1 Å² and 40 atoms; the film is strained by +0.3% and +0.3% in the plane and −0.1% along its normal", "values": {"electron_barrier_eV": 0.29, "hole_barrier_eV": 1.0, "work_of_separation_J_per_m2": 0.9, "shortest_distance_across_A": 2.77, "interface_dipole_eV": -0.26}, "standard_errors": {}, "definitions": {"electron_barrier_eV": "The substrate's conduction edge less the Fermi level.", "hole_barrier_eV": "The Fermi level less the substrate's valence edge.", "work_of_separation_J_per_m2": "The energy to part the interface into two relaxed slabs, with the film still strained.", "shortest_distance_across_A": "The shortest distance between an atom of the substrate and one of the film.", "interface_dipole_eV": "How far joining raises the film's levels against the substrate's, from where a common vacuum level puts them."}, "search": ["the learned potential PET-MAD, with D3's dispersion, relaxed 32 placings, and has a work of separation of 1.08 J/m² for this one", "CdTe ends, before relaxing and in one cell of its face, in CdTe, CdTe at 2.3 Å", "MgAu ends, before relaxing and in one cell of its face, in MgAu, MgAu at 2.3 Å"], "other_endings": [], "bonding": "shortest distance across 2.77 Å (Au–Cd, the film's atom first); contacts within 1.17 times their covalent radii and 0.7 Å of both atoms' shortest: Au–Cd 6.6 per nm² at 2.77–3.15 Å, Mg–Te 6.6 per nm² at 2.91–3.02 Å, Mg–Cd 6.6 per nm² at 3.20–3.21 Å", "structure": {"cell_A": [[4.615, 0.0, 0.0], [0.0, 6.527, 0.0], [0.0, 0.0, 46.08]], "symbols": "Cd Te Cd Te Cd Te Cd Te Cd Te Cd Te Cd Te Cd Te Cd Te Cd Te Mg Au Mg Au Mg Au Mg Au Mg Au Mg Au Mg Au Mg Au Mg Au Mg Au", "substrate_atoms": 20, "positions_from_the_learned_potential_A": [[2.3, 3.73, 7.53], [4.61, 5.04, 6.72], [4.61, 6.46, 9.14], [2.3, 1.58, 9.27], [2.31, 3.26, 11.53], [0.0, 4.9, 11.53], [0.0, 6.53, 13.84], [2.31, 1.63, 13.84], [2.31, 3.26, 16.15], [0.0, 4.9, 16.15], [0.0, 0.0, 18.46], [2.31, 1.63, 18.46], [2.31, 3.26, 20.76], [0.0, 4.9, 20.76], [0.0, 0.0, 23.07], [2.31, 1.63, 23.07], [2.32, 3.33, 25.28], [0.01, 4.94, 25.43], [0.01, 6.36, 27.88], [2.32, 1.66, 27.6], [2.32, 0.05, 39.36], [0.01, 1.68, 39.2], [0.02, 0.05, 37.01], [2.32, 1.68, 37.01], [2.33, 0.05, 34.72], [0.02, 1.68, 34.72], [0.02, 0.04, 32.45], [2.32, 1.68, 32.4], [2.33, 0.02, 30.1], [0.02, 1.76, 30.35], [2.32, 3.31, 39.36], [0.01, 4.94, 39.2], [0.02, 3.31, 37.01], [2.32, 4.94, 37.01], [2.33, 3.31, 34.72], [0.02, 4.94, 34.72], [0.02, 3.33, 32.49], [2.33, 4.92, 32.36], [2.33, 3.36, 29.95], [0.02, 4.91, 30.22]], "relaxed_positions_A": [[2.3, 3.73, 7.53], [4.61, 5.04, 6.72], [4.61, 6.46, 9.14], [2.3, 1.58, 9.27], [2.31, 3.26, 11.53], [0.0, 4.9, 11.53], [0.0, 6.53, 13.84], [2.31, 1.63, 13.84], [2.31, 3.26, 16.15], [0.0, 4.9, 16.15], [0.0, 0.0, 18.46], [2.31, 1.63, 18.46], [2.31, 3.26, 20.76], [0.0, 4.9, 20.76], [0.0, 0.0, 23.07], [2.31, 1.63, 23.07], [2.31, 3.36, 25.28], [0.01, 4.95, 25.42], [0.01, 6.37, 27.9], [2.32, 1.66, 27.57], [2.32, 0.04, 39.44], [0.01, 1.67, 39.28], [0.01, 0.04, 37.09], [2.32, 1.67, 37.09], [2.33, 0.04, 34.8], [0.02, 1.67, 34.8], [0.02, 0.01, 32.55], [2.32, 1.69, 32.42], [2.32, 0.03, 30.12], [0.02, 1.7, 30.45], [2.32, 3.3, 39.44], [0.01, 4.93, 39.28], [0.01, 3.3, 37.09], [2.32, 4.93, 37.09], [2.33, 3.3, 34.8], [0.02, 4.93, 34.8], [0.02, 3.34, 32.54], [2.32, 4.92, 32.36], [2.32, 3.33, 29.94], [0.02, 4.93, 30.26]], "largest_force_eV_per_A": 0.023}, "run_times": ["structure search with the learned potential PET-MAD and D3 (40 atoms): 76 s on 16 vCPUs (AMD EPYC).", "r²SCAN+rVV10 potentials and edges of a bulk crystal in our DFT code (2 atoms): 4 s on 16 vCPUs (AMD EPYC).", "HSE06 band edges of a bulk crystal in our DFT code (2 atoms): 9 s on 16 vCPUs (AMD EPYC).", "r²SCAN+rVV10 relaxation of a slab in our DFT code, 3 runs (20 to 40 atoms): 17 to 145 s each on 16 vCPUs (AMD EPYC, Intel Xeon).", "r²SCAN+rVV10 single point of a slab in our DFT code, 3 runs (20 to 40 atoms): 19 to 88 s each on 16 vCPUs (AMD EPYC, Intel Xeon)."]}